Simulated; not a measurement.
{"property": "local vibrational modes of a defect", "host": "wurtzite AlN", "formula": "AlN", "defect": "Be on a site of Al paired with Zr on a site of Al", "symbol": "Be_Al–Zr_Al", "charge": "+1", "space_group_of_the_host": "P6_3mc", "series": ["Local modes of Be on a site of Al paired with another defect, in wurtzite AlN", "Local modes of Be_Al–Zr_Al in wurtzite AlN, by charge", "Local modes of Be_Al–Zr_Al(+1) across hosts"], "method": "Every value is calculated by DFT, and not measured, in the plane-wave PAW program VASP 6.6.1, and is in the meta-GGA r²SCAN unless it's under another method's name. The cell has 72 sites, on the lattice of r²SCAN in our DFT code, with one mean-value k-point, a cutoff of 500 eV and the PAW files Al, Be, N_GW_new and Zr_sv_GW. Its charge has a uniform background, and its forces no correction for that. Each run began with a rough one in PBEsol, from neutral atoms, whose mismatch in charge can set off a BRMIX warning there. The form and spin that it starts from were the lowest at this charge in HSE06, in a search of many sites, shapes and spins in our DFT code, on an earlier build, in which this charge is stable for some Fermi levels. That leaves out states whose carrier spreads into the host's bands. Such a search misses a lower form in about 4% of cases. r²SCAN relaxed that start, and moved the light atom (Be#1) by ±0.02 Å along three axes. The other force constants began as the perfect supercell's in r²SCAN, with guessed springs for new bonds. Those that a local mode needs were then calculated, by further moves along it, until at least 95% of it lay along calculated moves. That analysis is by our own code. To compare methods, the screened hybrid HSE06 and the GGAs PBEsol and RPBE were each set to relax the defect in that cell, and to move one light atom there along its stiffest axis. All keep that one lattice. Each method's own would change its values. There is no dispersion term, spin–orbit coupling, temperature or zero-point expansion of the lattice.", "lab_check": "For modes of heavier atoms, r²SCAN passed a check against 45 measured lines in semiconductors, with none in an oxide. It found no mode for one. Its harmonic values of the rest were 2.0% off on average and 9% at worst, and its changes between defects in one host were 8% off, with the right sign in 269 of the 270 that were over 3%. HSE06 was about 2% off, and PBEsol and RPBE 3 to 4% too low. Over both H and heavier atoms, 45 isotope shifts were 4.6% off. Most of the measured lines were read in abstracts, reviews and tables, and no mode in a gap of the host's bands was among them.", "known_error": "In 95 defects in oxides, nitrides and other crystals with wide gaps, a cell of about twice this size changed local modes by 0.5% on average and 2.6% at most, but for one that relaxed otherwise. A 2×2×2 k-mesh changed those of about 120 defects by 0.2% on average and 3% at most. Harder PAW files at 950 eV changed 115 defects' modes by 0.5% on average and 7% at most. Moving every atom changed three defects' by at most 0.2%. A mode near a band's edge can count as local in one cell and not in another, and one can be missed if it's weakly localised, above all in a gap, or if it lies mostly on a displaced neighbour. Under 1,000 cm⁻¹ HSE06's values, which come from its forces, are now and then rough. ", "definitions": "A local mode here lies outside the perfect crystal's phonon bands (over 1% above their top, or in a gap and 2.5% clear of them), and has at least 30% of its kinetic energy on the light atoms and their neighbours. The defect's other atoms may have modes of their own, which are given apart, and only where they were calculated and lie over 2% above the bands. The point group is that of the atoms within about 3 Å of the defect, to 0.05 Å. Modes that it makes degenerate are given as one, at their mean, since the cell's shape and its k-points can split them, and can lower the point group too. Wavenumbers are harmonic unless they're called anharmonic, and are for each element's commonest isotope. Whether a mode shows in infrared absorption or Raman scattering isn't calculated. A light atom's force constants and own wavenumbers are with every other atom held, along its three principal axes, and aren't lines of a spectrum. Its quartiles are those of the wavenumbers among which its kinetic energy along that axis is shared once all atoms move. Inside the host's bands these are rough, since they rest mostly on the perfect crystal's force constants, and are no sharp lines. A small v is a vacancy.", "notes": ["In the search this charge was not stable in r²SCAN, so it may not occur in equilibrium."], "structure_in_r²SCAN": {"shape": "One Be lies 0.44 Å from a 4-fold site of Al, with 3 N at 1.68 to 1.72 Å. One Zr lies on a 4-fold site of Al, with 5 N at 2.03 to 2.91 Å. Those two atoms are 3.15 Å apart.", "point_group": "C1", "atoms_Å": {"Be#1": "0.000 0.000 0.000", "N#2": "-1.441 -0.857 -0.158", "N#3": "1.422 -0.941 -0.208", "N#4": "0.090 1.712 -0.143", "Zr#5": "3.130 0.006 0.355", "N#6": "0.093 0.004 2.603"}, "largest_force_left_eV/Å": 0.004}, "electrons_in_r²SCAN": {"net_spin_μB": 1, "moments_in_the_atoms'_spheres_μB": {"N#6": 0.54}, "least_gap_within_one_spin_at_the_k_point_eV": 1.35, "energies_of_other_net_spins_above_it_unrelaxed_eV": {"3 μB": 4.99}}, "top_of_the_host's_phonon_bands_in_r²SCAN": "898 cm⁻¹, from the force constants of a perfect cell of 160 sites. Those lack the long-range field of the longest longitudinal optical waves, which may lie higher, or in a gap. Without that field a gap among the optical bands can also close, and a mode in it then isn't listed.", "local_modes": "In r²SCAN none was found about Be#1, whose motion is shared among the host's own modes, or only weakly localised.", "light_atoms_in_r²SCAN": [{"atom": "Be#1", "neighbours_Å": {"N#2": 1.684, "N#3": 1.718, "N#4": 1.72}, "principal_axes": [{"axis": "-0.89 -0.46 -0.02", "force_constant_eV/Å²": 15.6, "own_wavenumber_cm⁻¹": 687, "quartiles_cm⁻¹": [560, 720, 760]}, {"axis": "-0.46 0.89 0.00", "force_constant_eV/Å²": 13.2, "own_wavenumber_cm⁻¹": 631, "quartiles_cm⁻¹": [520, 640, 710]}, {"axis": "-0.02 -0.01 1.00", "force_constant_eV/Å²": 6.68, "own_wavenumber_cm⁻¹": 449, "quartiles_cm⁻¹": [350, 430, 470]}]}], "own_wavenumber_of_Be#1_along_its_stiffest_axis": {"by_method_cm⁻¹": {"r²SCAN": 687, "HSE06": 705, "PBEsol": 675, "RPBE": 689}, "methods'_range_as_%_of_their_mean": 4.3}, "bonds_by_method_Å": {"mean from Be#1 to N#2, N#3 and N#4": {"r²SCAN": 1.707, "HSE06": 1.704, "PBEsol": 1.709, "RPBE": 1.705}}, "host_crystal": {"primitive_cell_Å": ["3.1071 0.0000 0.0000", "-1.5536 2.6908 0.0000", "0.0000 0.0000 4.9789"], "supercell_matrices": {"72 sites": [[-3, -1, -1], [3, 1, -1], [0, -3, 1]]}}, "run_times": ["r²SCAN relaxation, force constants and local modes, in VASP, in the small cell (72 atoms): 2,102 s on 16 vCPUs (AMD EPYC).", "HSE06 relaxation and displacements, in VASP, in the small cell (72 atoms): 1,014 s on 32 vCPUs (AMD EPYC).", "PBEsol relaxation and displacements, in VASP, in the small cell (72 atoms): 261 s on 16 vCPUs (Intel Xeon).", "RPBE relaxation and displacements, in VASP, in the small cell (72 atoms): 287 s on 16 vCPUs (AMD EPYC).", "r²SCAN single point at another spin, in VASP, in the small cell (72 atoms): 192 s on 16 vCPUs (AMD EPYC)."]}